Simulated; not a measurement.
{"material": "amorphous Si₅₈Y₃₇Al₅ oxynitride with 23% N", "family": "silicate, aluminate and oxynitride glasses", "design": {"Al": 5, "Mg": 0, "Sr": 0, "La": 0, "Y": 37, "Sc": 0, "Ta": 0, "Ti": 0, "nitrogen": 23}, "nominal_atomic_percent": {"Si": 22.26, "Y": 14.2, "Al": 1.92, "O": 47.45, "N": 14.17}, "method": "One small cell of this glass, which a learned potential quenched from the melt. r²SCAN in the DFT code relaxed the atoms without spin, in a cell whose volume the potential had set, and HSE06 was run on the result. A gap lies between a cell's highest filled and lowest empty levels at Γ, so tail and defect states count. The formation energy is from the elements' crystals and O₂ and N₂ molecules, with no correction. The quench is many orders of magnitude faster than any real melt's, and the glass has no hydrogen or pores, so a deposited film may be denser or lighter. This composition may crystallise, unmix or lose nitrogen when it is really melted.", "check_against_measurements": "None of these values has been checked against measurements.", "atoms_in_the_cell": {"Al": 2, "N": 11, "O": 37, "Si": 17, "Y": 11}, "shows_crystalline_order": false, "formation_energy_ev_per_atom": -2.811, "r2scan_gap_ev": 3.8, "hse06_gap_ev": 4.618, "relaxation": {"converged": true, "steps": 5, "energy_change_ev": -0.115, "largest_force_left_ev_per_angstrom": 0.054}, "structure_from_the_learned_potential": {"cubic_cell_side_angstrom": 10.045, "positions_angstrom": {"Al": [[7.789, 4.218, 5.825], [8.826, 7.175, 5.738]], "N": [[4.951, 2.255, 7.743], [6.999, 0.407, 7.615], [4.022, 3.144, 0.296], [7.711, 7.939, 2.399], [7.567, 1.717, 2.383], [7.867, 2.931, 7.152], [2.384, 3.58, 7.899], [9.984, 2.454, 9.075], [7.746, 8.625, 9.779], [0.655, 1.785, 6.299], [2.48, 1.221, 8.514]], "O": [[4.021, 5.748, 8.041], [1.803, 0.815, 1.039], [3.765, 6.379, 1.876], [2.371, 3.166, 4.65], [5.339, 8.606, 1.231], [3.211, 8.988, 9.407], [0.434, 7.611, 6.516], [1.632, 5.99, 9.136], [1.958, 4.669, 2.587], [1.634, 1.03, 3.638], [4.14, 5.335, 4.355], [8.152, 7.903, 7.313], [3.385, 1.076, 5.641], [8.896, 4.924, 9.088], [9.557, 6.838, 3.963], [6.116, 4.628, 5.939], [7.061, 7.02, 5.043], [1.489, 8.951, 4.822], [6.265, 1.713, 4.806], [5.579, 8.176, 7.929], [10.04, 2.718, 2.068], [4.856, 0.768, 2.621], [5.201, 3.174, 2.944], [6.209, 6.365, 0.478], [3.031, 8.984, 2.626], [5.456, 8.597, 3.863], [8.137, 4.392, 1.884], [7.203, 2.758, 9.47], [0.559, 9.394, 9.422], [8.101, 9.25, 4.715], [1.977, 5.739, 6.383], [9.033, 5.397, 6.055], [8.673, 3.387, 4.364], [2.05, 6.681, 4.146], [0.262, 9.033, 2.47], [9.893, 6.771, 1.195], [3.306, 8.013, 6.313]], "Si": [[9.403, 7.576, 2.519], [3.085, 5.782, 3.191], [7.079, 8.239, 3.967], [8.557, 3.06, 2.716], [1.191, 2.262, 7.882], [6.84, 7.83, 0.913], [3.626, 2.653, 8.789], [1.935, 1.655, 5.184], [6.598, 2.016, 8.011], [7.097, 8.837, 8.193], [4.634, 9.194, 2.583], [1.625, 9.458, 3.323], [6.08, 1.78, 3.18], [2.45, 5.277, 7.885], [1.872, 7.541, 5.655], [2.033, 0.032, 9.665], [8.621, 3.383, 8.646]], "Y": [[0.706, 4.807, 4.73], [4.577, 3.212, 5.39], [4.139, 9.917, 7.35], [9.473, 0.785, 0.828], [2.897, 2.505, 2.141], [4.073, 7.053, 9.887], [5.096, 6.561, 6.104], [8.373, 1.092, 5.74], [9.758, 7.408, 8.827], [6.029, 4.146, 0.991], [0.266, 4.674, 0.778]]}}, "structure_relaxed_by_dft": {"cubic_cell_side_angstrom": 10.045, "positions_angstrom": {"Al": [[7.774, 4.206, 5.802], [8.836, 7.155, 5.755]], "N": [[4.957, 2.237, 7.771], [7.038, 0.398, 7.628], [3.984, 3.201, 0.301], [7.708, 7.927, 2.41], [7.537, 1.758, 2.329], [7.854, 2.93, 7.137], [2.396, 3.576, 7.883], [9.988, 2.467, 9.062], [7.733, 8.62, 9.774], [0.653, 1.781, 6.3], [2.486, 1.223, 8.513]], "O": [[4.015, 5.741, 8.03], [1.815, 0.828, 1.023], [3.726, 6.397, 1.882], [2.363, 3.143, 4.643], [5.35, 8.623, 1.242], [3.234, 8.995, 9.415], [0.43, 7.588, 6.529], [1.628, 5.985, 9.112], [1.943, 4.671, 2.601], [1.58, 1.019, 3.646], [4.107, 5.326, 4.356], [8.171, 7.907, 7.318], [3.374, 1.068, 5.64], [8.879, 4.921, 9.081], [9.536, 6.81, 3.962], [6.107, 4.632, 5.93], [7.069, 7.049, 5.066], [1.478, 8.955, 4.858], [6.273, 1.742, 4.795], [5.59, 8.163, 7.915], [10.03, 2.712, 2.03], [4.862, 0.785, 2.623], [5.178, 3.183, 2.939], [6.202, 6.362, 0.482], [3.047, 9.003, 2.682], [5.479, 8.633, 3.872], [8.166, 4.415, 1.901], [7.226, 2.737, 9.47], [0.571, 9.406, 9.419], [8.118, 9.279, 4.693], [1.982, 5.738, 6.368], [9.028, 5.375, 6.064], [8.692, 3.366, 4.354], [2.024, 6.696, 4.145], [0.284, 8.989, 2.477], [9.879, 6.766, 1.187], [3.3, 8.002, 6.317]], "Si": [[9.402, 7.555, 2.525], [3.061, 5.797, 3.199], [7.09, 8.257, 3.982], [8.56, 3.056, 2.707], [1.205, 2.259, 7.871], [6.84, 7.83, 0.925], [3.624, 2.659, 8.79], [1.928, 1.645, 5.18], [6.607, 2.003, 8.013], [7.095, 8.819, 8.182], [4.646, 9.216, 2.593], [1.614, 9.443, 3.357], [6.082, 1.805, 3.175], [2.452, 5.272, 7.866], [1.864, 7.531, 5.671], [2.054, 0.029, 9.662], [8.613, 3.388, 8.625]], "Y": [[0.715, 4.781, 4.748], [4.563, 3.2, 5.42], [4.145, 9.929, 7.341], [9.476, 0.817, 0.758], [2.928, 2.518, 2.154], [4.069, 7.032, 9.876], [5.089, 6.561, 6.105], [8.412, 1.081, 5.762], [9.75, 7.4, 8.845], [6.048, 4.132, 0.996], [0.27, 4.663, 0.767]]}}, "run_times": ["a learned potential's quench at 7 K/ps in LAMMPS, 4 melts to a run, 4 runs (399 to 401 atoms): 4,493 to 4,525 s each on 4 vCPUs (AMD EPYC).", "a learned potential's quench of 6 small cells in LAMMPS (78 atoms): 238 s on 4 vCPUs (AMD EPYC).", "r²SCAN relaxation, 6 runs (78 to 81 atoms): 26 to 62 s each on 16 vCPUs (AMD EPYC, Intel Xeon).", "r²SCAN single point, 6 runs (78 to 81 atoms): 9 to 22 s each on 16 vCPUs (AMD EPYC, Intel Xeon).", "HSE06 single point, 6 runs (78 to 81 atoms): 28 to 82 s each on 16 vCPUs (AMD EPYC, Intel Xeon)."]}